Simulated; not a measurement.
{"material": "I4/mcm W₅Si₃(101) on P4₂/mnm NiF₂(101)", "family": "metals on semiconductors and insulators", "design": {"substrate": "NiF2", "film": "W5Si3", "fit": 1}, "method": "One abrupt interface between two stoichiometric slabs in vacuum, at 0 K, with the film strained to the substrate. Indices are on the axes of each space group's standard setting. Each crystal was relaxed beforehand in r²SCAN+rVV10 in VASP. The learned potential PET-MAD ranked its faces and endings, and with D3 chose the arrangement, and but for magnetic metals and some other magnets set the film's thinning and inner displacements and each slab's far face, which DFT holds as they are. r²SCAN+rVV10 in our DFT code (PAW, 480 eV, dipole correction) relaxed up to 6 Å on each side of the interface, and the same atoms of each slab alone, for up to three pairs of endings. The values are those of the pair with the highest work of separation less the cost of its two cuts, which is the potential's less what the bare slabs gain in DFT. Band edges are those of the unstrained bulk crystals in HSE06, plus any spin–orbit shift from r²SCAN in VASP, lined up by the atoms' potentials in each slab's middle, and followed to the interface along any field there.", "check_against_measurements": {"summary": "The barriers were compared with published measurements on 249 pairs, whatever face was measured and with a pair's two barriers related by its measured gap, and were 0.45 eV off for electrons and 0.53 for holes (root mean square), with the largest misses on wide gaps. Their differences between two substrates under one metal beat predicting none, though for electrons only narrowly without the gaps of over 5 eV, but those between two metals on one substrate didn't: they were 0.44 eV off against 0.38, though 70% of those measured at 0.2 eV or more had the right sign. The works were compared with those of 62 pairs, mostly from liquid drops on ceramics or glass and then raised by 28% (the median by which the solid metals' calculated surface energies exceed their liquids' measured surface tensions), and were 0.76 J/m² too high on average, most of all on nitrides, SiC and diamond, and their differences were worse than predicting none (1.04 against 0.54 J/m²). The dipole is unchecked. Where two metals' barriers were calculated to differ by 0.65 eV or more, the measured difference was typically a third of that, so a ranking of metals is the calculation's, and may not hold in real contacts. The 25 electron barriers that were calculated at 0.6 eV or less, with 1.5 eV or more for holes, were 0.5 eV too low on average. About a fifth of the library was added after this comparison: most of its magnets, ordered alloys and semimetals, every crystal of over 24 atoms, and those with Pr, Nd or a noble gas. Eleven electron barriers with those metals, seven of them Cr's, were then 0.77 eV off, or 0.43 without Cr on BN, which was 2.2 eV too low. Three more were stopped unfinished.", "properties": {"electron barrier": {"bar": "missed, with an error in a change of substrate of 0.63 eV, against a bar of 0.40 and 1.31 for predicting no change", "least_change_taken_as_resolved": "0.65 eV"}, "hole barrier": {"bar": "missed, with an error in a change of substrate of 0.80 eV, against a bar of 0.40 and 1.71 for predicting no change", "least_change_taken_as_resolved": "0.8 eV"}}, "failed": {"a barrier's change between two metals on one substrate": "an error of 0.44 eV, against a bar of 0.40 and 0.38 for predicting no change", "work of separation": "an error in a change of 1.04 J/m², against a bar of 0.45 and 0.54 for predicting no change"}}, "known_limit": "Against measurements of liquid metals on crystals with a gap, this method's works of separation did worse than predicting no change. They are those of ideal, clean faces, and can be many times the measured ones, above all on diamond, SiC and nitrides.", "warnings": ["HSE06 can miss a magnet's gap by over 1 eV. It makes those of iron(III)'s and chromium(III)'s oxides too wide, and those of manganese(II)'s compounds too narrow.", "Nothing tests how far the two crystals would react in time, or whether this interface could be grown. Other faces, endings or oxygen contents can give very different values."], "substrate": {"formula": "NiF2", "space_group": "P4_2/mnm", "lattice_lengths_A": [4.618, 4.618, 3.058], "face": "(101)", "cells_in_the_ending": 1, "outer_planes_before_relaxing": "F₂, Ni₂ at 0.8 Å, F₂ at 1.5 Å, F₂ at 2.5 Å", "on_the_relaxed_bare_face": "each element's outermost atom lies at a depth of 0.0 Å for F and 0.8 Å for Ni", "space_group_note": "The group is that without the spins. The cell was relaxed in a magnetic order of lower symmetry.", "hse06_gap_eV": 5.99, "r2scan_rvv10_gap_without_spin_orbit_coupling_eV": 3.04, "spin_orbit_coupling_included": false, "bare_ionisation_energy_eV": 8.79, "bare_electron_affinity_eV": 2.8}, "film": {"formula": "W5Si3", "space_group": "I4/mcm", "lattice_lengths_A": [9.595, 9.595, 4.925], "face": "(101)", "cells_in_the_ending": 1, "outer_planes_before_relaxing": "W, WSi at 0.5 Å, W₂Si at 0.8 Å, Si at 1.1 Å", "on_the_relaxed_bare_face": "each element's outermost atom lies at a depth of 0.0 Å for W and 0.0 Å for Si", "note": "The lattice lengths are the unstrained crystal's, and the bare levels the strained film's.", "bare_work_function_eV": 4.8}, "fit": "1 cell of W₅Si₃(101) on 2 of NiF₂(101), with [11-1] along [1-1-1], in 51.2 Å² and 144 atoms; the film is strained by +2.7% and −3.7% in the plane and +0.5% along its normal", "values": {"electron_barrier_eV": 2.5, "hole_barrier_eV": 3.49, "work_of_separation_J_per_m2": 1.41, "shortest_distance_across_A": 1.84, "interface_dipole_eV": -0.5}, "standard_errors": {}, "definitions": {"electron_barrier_eV": "The substrate's conduction edge less the Fermi level.", "hole_barrier_eV": "The Fermi level less the substrate's valence edge.", "work_of_separation_J_per_m2": "The energy to part the interface into two relaxed slabs, with the film still strained.", "shortest_distance_across_A": "The shortest distance between an atom of the substrate and one of the film.", "interface_dipole_eV": "How far joining raises the film's levels against the substrate's, from where a common vacuum level puts them."}, "search": ["the learned potential PET-MAD, with D3's dispersion, relaxed 48 placings of 3 pairs of endings, and has a work of separation of 0.87 J/m² for this one", "NiF₂ ends, before relaxing and in one cell of its face, in F₂, Ni₂ at 0.8 Å, F₂ at 1.5 Å, F₂ at 2.5 Å", "W₅Si₃ ends, before relaxing and in one cell of its face, in W, WSi at 0.5 Å, W₂Si at 0.8 Å, Si at 1.1 Å", "the potential has no spin, and was given Mg in place of Ni"], "other_endings": ["in the same DFT with W₅Si₃ ending in WSi, W₂Si at 0.4 Å, Si at 0.7 Å, W at 1.1 Å, which ranks 0.19 J/m² behind: electron barrier 2.44 eV, hole barrier 3.55 eV, dipole −0.63 eV and work of separation 1.50 J/m², with a bare work function of 4.61 eV for W₅Si₃ and W–F nearest across (its joined cell's furthest atom, of F, moved 0.44 Å)", "in the same DFT with W₅Si₃ ending in W, W at 0.7 Å, WSi at 1.2 Å, W₂Si at 1.5 Å, which ranks 0.21 J/m² behind: electron barrier 2.47 eV, hole barrier 3.51 eV, dipole −0.65 eV and work of separation 1.42 J/m², with a bare work function of 4.62 eV for W₅Si₃ and W–F nearest across (its joined cell's furthest atom, of F, moved 0.44 Å; less sure, for a rearranged bare slab)"], "bonding": "shortest distance across 1.84 Å (Si–F, the film's atom first); contacts within 1.17 times their covalent radii and 0.7 Å of both atoms' shortest: Si–F 2.0 per nm² at 1.84 Å, W–F 7.8 per nm² at 2.18–2.50 Å, Si–Ni 3.9 per nm² at 2.55–2.71 Å, W–Ni 3.9 per nm² at 2.71–2.86 Å", "magnetism": ["bulk NiF₂ is antiferromagnetic, with 1.7 µB on Ni, which came lowest from 7 collinear starts in VASP's r²SCAN before it was relaxed, by 14 meV for each magnetic atom; longer and non-collinear orders weren't tried, and the real crystal's may differ", "in our DFT code's spheres, which differ from VASP's, its magnetic atoms nearest the interface have 1.4 to 1.6 µB on Ni, against 1.7 µB on Ni at the bare face; inside the slab they have 1.7 µB on Ni", "NiF₂'s cells are counted as magnetic ones, and its slab's moments needn't cancel", "with spins started as in the bulk, the joined cell has −0.5 µB, and its parts 0.0"], "moments_of_the_structures_atoms_bohr_magnetons": [-0.0, 0.0, 1.65, -1.65, -0.03, 0.03, -0.05, 0.05, 1.69, -1.69, -0.04, 0.04, -0.04, 0.04, 1.7, -1.7, -0.04, 0.04, -0.04, 0.04, 1.7, -1.7, -0.04, 0.04, -0.04, 0.04, 1.7, -1.7, -0.04, 0.04, -0.04, 0.04, 1.7, -1.7, -0.04, 0.04, -0.04, 0.04, 1.7, -1.7, -0.02, 0.02, -0.03, 0.04, 1.54, -1.49, 0.0, 0.0, -0.0, 0.0, 1.65, -1.65, -0.03, 0.03, -0.05, 0.05, 1.69, -1.69, -0.04, 0.04, -0.04, 0.04, 1.7, -1.7, -0.04, 0.04, -0.04, 0.04, 1.7, -1.7, -0.04, 0.04, -0.04, 0.04, 1.7, -1.7, -0.04, 0.04, -0.04, 0.04, 1.7, -1.7, -0.04, 0.04, -0.04, 0.04, 1.7, -1.7, -0.04, 0.03, -0.03, 0.03, 1.45, -1.6, 0.0, -0.0, -0.04, -0.0, -0.0, -0.0, -0.0, -0.0, 0.0, 0.0, -0.0, -0.0, 0.0, -0.0, -0.0, -0.0, -0.0, -0.0, -0.01, -0.0, -0.01, 0.0, -0.0, -0.0, -0.0, -0.0, -0.0, 0.0, 0.0, 0.01, -0.0, 0.0, -0.0, -0.01, 0.01, -0.0, 0.01, -0.01, -0.0, -0.03, -0.0, -0.04, 0.0, 0.03, -0.05, 0.01, 0.0, 0.02, 0.02, -0.11], "structure": {"cell_A": [[4.618, 5.539, 0.0], [-4.618, 5.539, 0.0], [0.0, 0.0, 46.08]], "symbols": "F F Ni Ni F F F F Ni Ni F F F F Ni Ni F F F F Ni Ni F F F F Ni Ni F F F F Ni Ni F F F F Ni Ni F F F F Ni Ni F F F F Ni Ni F F F F Ni Ni F F F F Ni Ni F F F F Ni Ni F F F F Ni Ni F F F F Ni Ni F F F F Ni Ni F F F F Ni Ni F F W Si W W Si W Si W W Si W W Si W Si W W Si W W Si W Si W W Si W W Si W Si W W Si W W Si W Si W W Si W W Si W Si W", "substrate_atoms": 96, "positions_from_the_learned_potential_A": [[1.37, 5.07, 6.66], [0.94, 2.3, 6.66], [0.13, 6.31, 7.44], [2.18, 3.54, 7.44], [-1.4, 7.44, 8.1], [3.71, 4.67, 8.1], [1.39, 3.4, 9.22], [-3.7, 6.17, 9.22], [-0.02, 10.11, 9.92], [-2.29, 7.34, 9.92], [-1.4, 5.74, 10.69], [-0.91, 8.51, 10.69], [1.4, 1.74, 11.69], [0.91, 4.5, 11.69], [0.0, 8.44, 12.46], [-2.31, 5.67, 12.46], [3.22, 4.07, 13.23], [-0.91, 6.84, 13.23], [-3.22, 5.59, 14.24], [0.91, 2.82, 14.24], [-0.0, 6.75, 15.01], [2.31, 3.98, 15.01], [-1.4, 7.92, 15.78], [3.71, 5.15, 15.78], [1.4, 3.9, 16.79], [0.91, 1.13, 16.79], [0.0, 10.6, 17.56], [-2.31, 7.83, 17.56], [-1.4, 6.23, 18.33], [-0.91, 9.0, 18.33], [1.4, 2.21, 19.34], [0.91, 4.98, 19.34], [-0.0, 8.91, 20.11], [-2.31, 6.15, 20.11], [3.22, 4.55, 20.88], [-0.91, 7.31, 20.87], [-3.21, 6.07, 21.9], [0.89, 3.31, 21.9], [-0.0, 7.23, 22.62], [2.3, 4.47, 22.61], [-1.4, 8.42, 23.35], [-0.86, 5.59, 23.35], [1.41, 4.41, 24.45], [0.84, 1.64, 24.43], [0.0, 11.03, 25.15], [-2.3, 8.31, 25.08], [-1.51, 6.71, 25.63], [-0.9, 9.44, 25.93], [-3.25, 5.07, 6.66], [0.94, 7.84, 6.66], [0.13, 0.77, 7.44], [-2.44, 3.54, 7.44], [-1.4, 1.9, 8.1], [-0.91, 4.67, 8.1], [1.39, 8.94, 9.22], [0.92, 6.17, 9.22], [-0.02, 4.57, 9.92], [2.33, 7.34, 9.92], [3.22, 5.74, 10.69], [-0.91, 2.97, 10.69], [1.4, 7.27, 11.69], [-3.71, 4.5, 11.69], [-0.0, 2.9, 12.46], [2.31, 5.67, 12.46], [-1.4, 4.07, 13.23], [-0.91, 1.3, 13.23], [1.4, 5.59, 14.24], [0.91, 8.36, 14.24], [-0.0, 1.21, 15.01], [-2.31, 3.98, 15.01], [-1.4, 2.38, 15.78], [-0.91, 5.15, 15.78], [-3.22, 3.9, 16.79], [0.91, 6.67, 16.79], [-0.0, 5.06, 17.56], [2.31, 7.83, 17.56], [3.22, 6.23, 18.33], [-0.91, 3.46, 18.33], [1.4, 7.75, 19.34], [-3.71, 4.98, 19.34], [-0.0, 3.38, 20.11], [2.31, 6.15, 20.11], [-1.4, 4.54, 20.87], [-0.91, 1.77, 20.88], [1.42, 6.08, 21.89], [0.91, 8.84, 21.89], [-0.01, 1.68, 22.62], [-2.29, 4.45, 22.62], [-1.41, 2.84, 23.41], [3.7, 5.62, 23.42], [-3.2, 4.36, 24.44], [0.92, 7.16, 24.45], [-0.04, 5.55, 25.17], [2.33, 8.28, 25.17], [3.32, 6.75, 25.93], [-0.99, 3.99, 25.91], [-2.3, 2.99, 39.42], [2.71, 3.62, 39.27], [0.19, 4.17, 39.0], [-0.12, 7.36, 39.13], [-0.22, 1.6, 39.34], [0.39, 10.2, 38.72], [-1.9, 5.54, 39.31], [2.27, 5.96, 38.32], [-2.87, 7.29, 37.69], [1.21, 8.06, 37.1], [-1.02, 3.01, 36.98], [-0.4, 6.03, 37.0], [-0.33, 0.54, 36.83], [-1.04, 9.06, 36.7], [1.21, 4.02, 36.54], [-2.9, 4.8, 36.06], [2.17, 6.15, 35.47], [-1.91, 6.94, 35.11], [0.33, 1.88, 34.77], [-0.36, 4.9, 34.71], [-0.37, 10.44, 34.66], [0.32, 7.9, 34.57], [-1.92, 2.85, 34.32], [2.19, 3.61, 33.93], [-2.91, 5.0, 33.25], [1.2, 5.75, 32.85], [3.6, 6.26, 32.63], [-0.37, 3.73, 32.47], [-0.37, 9.26, 32.5], [-1.07, 6.75, 32.43], [1.2, 1.69, 32.07], [1.72, 8.01, 31.73], [2.19, 3.84, 31.04], [-1.91, 4.53, 30.61], [0.31, 10.59, 30.44], [-0.27, 2.59, 30.17], [-0.4, 8.09, 30.35], [0.29, 5.65, 30.28], [2.74, 6.17, 30.16], [-2.42, 6.78, 29.56], [1.63, 8.19, 28.88], [1.23, 2.92, 27.94], [-0.98, 9.31, 28.29], [-0.57, 1.16, 28.04], [-0.44, 6.84, 27.94], [-0.95, 4.25, 28.12], [-3.37, 5.0, 27.89], [1.59, 5.45, 28.04]], "relaxed_positions_A": [[1.37, 5.07, 6.66], [0.94, 2.3, 6.66], [0.13, 6.31, 7.44], [2.18, 3.54, 7.44], [-1.4, 7.44, 8.1], [3.71, 4.67, 8.1], [1.39, 3.4, 9.22], [-3.7, 6.17, 9.22], [-0.02, 10.11, 9.92], [-2.29, 7.34, 9.92], [-1.4, 5.74, 10.69], [-0.91, 8.51, 10.69], [1.4, 1.74, 11.69], [0.91, 4.5, 11.69], [0.0, 8.44, 12.46], [-2.31, 5.67, 12.46], [3.22, 4.07, 13.23], [-0.91, 6.84, 13.23], [-3.22, 5.59, 14.24], [0.91, 2.82, 14.24], [0.0, 6.75, 15.01], [2.31, 3.98, 15.01], [-1.4, 7.92, 15.78], [3.71, 5.15, 15.78], [1.4, 3.9, 16.79], [0.91, 1.13, 16.79], [0.0, 10.6, 17.56], [-2.31, 7.83, 17.56], [-1.4, 6.23, 18.33], [-0.91, 9.0, 18.33], [1.4, 2.21, 19.34], [0.91, 4.98, 19.34], [0.0, 8.91, 20.11], [-2.31, 6.15, 20.11], [3.22, 4.54, 20.87], [-0.91, 7.31, 20.87], [-3.21, 6.08, 21.9], [0.9, 3.3, 21.9], [-0.02, 7.25, 22.65], [2.33, 4.46, 22.65], [-1.44, 8.39, 23.43], [-0.91, 5.65, 23.41], [1.39, 4.44, 24.41], [0.86, 1.64, 24.5], [0.09, 11.07, 25.3], [-2.43, 8.4, 25.28], [-1.34, 6.87, 25.93], [-0.87, 9.44, 25.92], [-3.25, 5.07, 6.66], [0.94, 7.84, 6.66], [0.13, 0.77, 7.44], [-2.44, 3.54, 7.44], [-1.4, 1.9, 8.1], [-0.91, 4.67, 8.1], [1.39, 8.94, 9.22], [0.92, 6.17, 9.22], [-0.02, 4.57, 9.92], [2.33, 7.34, 9.92], [3.22, 5.74, 10.69], [-0.91, 2.97, 10.69], [1.4, 7.27, 11.69], [-3.71, 4.5, 11.69], [0.0, 2.9, 12.46], [2.31, 5.67, 12.46], [-1.4, 4.07, 13.23], [-0.91, 1.3, 13.23], [1.4, 5.59, 14.24], [0.91, 8.36, 14.24], [0.0, 1.21, 15.01], [-2.31, 3.98, 15.01], [-1.4, 2.38, 15.78], [-0.91, 5.15, 15.78], [-3.22, 3.9, 16.79], [0.91, 6.67, 16.79], [0.0, 5.06, 17.56], [2.31, 7.83, 17.56], [3.22, 6.23, 18.33], [-0.91, 3.46, 18.33], [1.4, 7.75, 19.34], [-3.71, 4.98, 19.34], [0.0, 3.38, 20.11], [2.31, 6.15, 20.11], [-1.4, 4.54, 20.87], [-0.91, 1.77, 20.89], [1.41, 6.08, 21.9], [0.9, 8.85, 21.89], [-0.01, 1.69, 22.67], [-2.29, 4.47, 22.65], [-1.42, 2.84, 23.44], [3.75, 5.6, 23.45], [-3.19, 4.41, 24.46], [0.91, 7.21, 24.44], [0.08, 5.6, 25.22], [2.27, 8.35, 25.24], [3.1, 6.64, 25.89], [-0.98, 4.06, 25.84], [-2.41, 2.91, 39.28], [2.6, 3.54, 39.12], [0.08, 4.09, 38.86], [-0.23, 7.28, 38.98], [-0.33, 1.52, 39.2], [0.28, 10.12, 38.58], [-2.01, 5.46, 39.17], [2.16, 5.88, 38.18], [-2.98, 7.21, 37.55], [1.1, 7.98, 36.95], [-1.13, 2.93, 36.84], [-0.52, 5.95, 36.86], [-0.44, 0.46, 36.69], [-1.15, 8.98, 36.55], [1.1, 3.94, 36.39], [-3.01, 4.72, 35.92], [2.06, 6.07, 35.33], [-2.02, 6.86, 34.97], [0.22, 1.8, 34.63], [-0.47, 4.82, 34.57], [-0.48, 10.36, 34.52], [0.21, 7.82, 34.43], [-2.03, 2.77, 34.18], [2.08, 3.53, 33.79], [-3.02, 4.92, 33.1], [1.09, 5.67, 32.71], [3.47, 6.22, 32.45], [-0.48, 3.64, 32.33], [-0.47, 9.19, 32.34], [-1.19, 6.67, 32.28], [1.07, 1.6, 31.92], [1.62, 7.96, 31.59], [2.06, 3.77, 30.93], [-2.02, 4.54, 30.47], [0.2, 10.56, 30.3], [-0.38, 2.56, 29.98], [-0.48, 8.01, 30.17], [0.23, 5.55, 30.12], [2.63, 6.04, 29.8], [-2.55, 6.85, 29.39], [1.5, 8.11, 28.65], [1.18, 3.04, 27.62], [-1.09, 9.41, 28.2], [-0.53, 1.17, 27.84], [-0.64, 6.91, 27.63], [-0.96, 4.34, 28.03], [-3.4, 4.97, 27.71], [1.5, 5.64, 27.54]], "largest_force_eV_per_A": 0.048}, "run_times": ["structure search with the learned potential PET-MAD and D3 (144 atoms): 611 s on 16 vCPUs (AMD EPYC).", "r²SCAN+rVV10 potentials and edges of a bulk crystal in our DFT code (6 atoms): 6 s on 16 vCPUs (AMD EPYC).", "HSE06 band edges of a bulk crystal in our DFT code (6 atoms): 16 s on 16 vCPUs (Intel Xeon).", "r²SCAN+rVV10 relaxation of a slab in our DFT code, 8 runs (48 to 144 atoms): 49 to 1,972 s each on 16 vCPUs (AMD EPYC, Intel Xeon).", "r²SCAN+rVV10 single point of a slab in our DFT code, 4 runs (96 to 144 atoms): 253 to 1,434 s each on 60 vCPUs (AMD EPYC, Intel Xeon).", "r²SCAN+rVV10 single point of a slab in our DFT code, 3 runs (48 atoms): 65 to 113 s each on 16 vCPUs (AMD EPYC, Intel Xeon)."]}